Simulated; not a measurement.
{"material": "R-3m KNdS₂(10-14) on P2₁/c As₂Se₃(010)", "family": "junctions of semiconductors and insulators", "design": {"substrate": "As2Se3", "film": "KNdS2", "fit": 1}, "method": "One abrupt interface between two stoichiometric slabs in vacuum, at 0 K, with the film strained to the substrate. Indices are on the axes of each space group's standard setting. Each crystal was relaxed beforehand in r²SCAN+rVV10 in VASP. The learned potential PET-MAD ranked its faces and endings, and with D3 chose the arrangement, and but for magnetic metals and some other magnets set the film's thinning and inner displacements and each slab's far face, which DFT holds as they are. r²SCAN+rVV10 in our DFT code (PAW, 480 eV, dipole correction) relaxed up to 6 Å on each side of the interface, and the same atoms of each slab alone, for up to three pairs of endings. The values are those of the pair with the highest work of separation less the cost of its two cuts, which is the potential's less what the bare slabs gain in DFT. Band edges are those of the unstrained bulk crystals in HSE06, plus any spin–orbit shift from r²SCAN in VASP, lined up by the atoms' potentials in each slab's middle, and followed to the interface along any field there.", "check_against_measurements": {"summary": "The valence offsets were compared with published measurements on 103 pairs, whatever face was measured, and the conduction offsets on 40, many of them derived from measured gaps. They were 0.91 and 0.93 eV off (root mean square). Half of the valence offsets were within 0.38 eV, but 19 missed by over 1 eV, and the worst by 3.9 eV. Sorted afterwards, those with a face that is said to be made neutral by a partly filled plane, or with a warning of a field, did no better than predicting no change, and those with a gap of over 6 eV were about 1.2 eV off. The work and the dipole are unchecked. About a fifth of the library was added after this comparison: most of its magnets, ordered alloys and semimetals, every crystal of over 24 atoms, and those with Pr, Nd or a noble gas.", "properties": {"valence offset": {"bar": "missed, with a mean error in a change of 0.92 eV, against a bar of 0.35 and 1.76 for predicting no change", "least_change_taken_as_resolved": "0.95 eV"}, "conduction offset": {"bar": "missed, with a mean error in a change of 0.70 eV, against a bar of 0.35 and 1.42 for predicting no change", "least_change_taken_as_resolved": "0.95 eV"}}}, "warnings": ["The 4f electrons of Nd are held in the core, as for a trivalent atom, by pslibrary's PAW files with an added f projector that was set by agreement with VASP.", "In real KNdS₂, 4f levels can lie inside this gap, which may then be narrower, and neither code has them.", "Nothing tests how far the two crystals would react in time, or whether this interface could be grown. Other faces, endings or oxygen contents can give very different values."], "substrate": {"formula": "As2Se3", "space_group": "P2_1/c", "lattice_lengths_A": [4.306, 9.982, 12.828], "face": "(010)", "cells_in_the_ending": 1, "outer_planes_before_relaxing": "Se₂, As₂Se at 1.0 Å, As₂Se at 2.2 Å, Se₂ at 3.0 Å", "on_the_relaxed_bare_face": "each element's outermost atom lies at a depth of 0.0 Å for Se and 0.8 Å for As", "hse06_gap_eV": 1.96, "r2scan_rvv10_gap_without_spin_orbit_coupling_eV": 1.47, "spin_orbit_coupling_included": true, "bare_ionisation_energy_eV": 5.66, "bare_electron_affinity_eV": 3.69}, "film": {"formula": "KNdS2", "space_group": "R-3m", "lattice_lengths_A": [4.172, 4.172, 21.868], "face": "(10-14)", "cells_in_the_ending": 1, "outer_planes_before_relaxing": "KNdS, S at 0.3 Å", "on_the_relaxed_bare_face": "each element's outermost atom lies at a depth of 0.0 Å for K, 0.0 Å for S and 0.4 Å for Nd", "note": "The lattice lengths are the unstrained crystal's, and the bare levels the strained film's.", "hse06_gap_eV": 3.07, "r2scan_rvv10_gap_without_spin_orbit_coupling_eV": 2.53, "spin_orbit_coupling_included": true, "bare_ionisation_energy_eV": 5.3, "bare_electron_affinity_eV": 2.23}, "fit": "3 cells of KNdS₂(10-14) on 2 of As₂Se₃(010), with [20-2-1] along [100], in 104.4 Å² and 172 atoms; the film is strained by −1.3% and −3.2% in the plane and +1.3% along its normal", "values": {"valence_offset_eV": -0.19, "conduction_offset_eV": 0.92, "work_of_separation_J_per_m2": 0.4, "shortest_distance_across_A": 3.11, "interface_dipole_eV": -0.55, "alignment": "straddling (type I), with the lower conduction edge in As₂Se₃ and the higher valence edge in As₂Se₃"}, "standard_errors": {}, "definitions": {"valence_offset_eV": "The film's valence edge less the substrate's.", "conduction_offset_eV": "The film's conduction edge less the substrate's.", "work_of_separation_J_per_m2": "The energy to part the interface into two relaxed slabs, with the film still strained.", "shortest_distance_across_A": "The shortest distance between an atom of the substrate and one of the film.", "interface_dipole_eV": "How far joining raises the film's levels against the substrate's, from where a common vacuum level puts them."}, "search": ["the learned potential PET-MAD, with D3's dispersion, relaxed 32 placings, and has a work of separation of 0.44 J/m² for this one", "As₂Se₃ ends, before relaxing and in one cell of its face, in Se₂, As₂Se at 1.0 Å, As₂Se at 2.2 Å, Se₂ at 3.0 Å", "KNdS₂ ends, before relaxing and in one cell of its face, in KNdS, S at 0.3 Å", "the potential has no spin, and was given La in place of Nd"], "other_endings": [], "bonding": "shortest distance across 3.11 Å (S–Se, the film's atom first); contacts within 1.17 times their covalent radii and 0.7 Å of both atoms' shortest: K–Se 1.9 per nm² at 3.22–3.26 Å, Nd–Se 1.9 per nm² at 3.27–3.34 Å, K–As 1.0 per nm² at 3.73 Å", "structure": {"cell_A": [[8.613, 0.0, 0.0], [-0.109, 12.122, 0.0], [0.0, 0.0, 56.0]], "symbols": "Se Se As As Se Se As As Se Se Se Se As As Se Se As As Se Se Se Se As As Se Se As As Se Se Se Se As As Se Se As As Se Se Se Se As As Se Se As As Se Se Se Se As As Se Se As As Se Se Se Se As As Se Se As As Se Se Se Se As As Se Se As As Se Se Se Se As As Se Se As As Se Se Se Se As As Se Se As As Se Se S K Nd S S K Nd S S K Nd S S K Nd S S K Nd S S K Nd S S K Nd S S K Nd S S K Nd S S K Nd S S K Nd S S K Nd S S K Nd S S K Nd S S K Nd S S K Nd S S K Nd S S K Nd S", "substrate_atoms": 100, "positions_from_the_learned_potential_A": [[2.31, 10.37, 7.33], [2.38, 4.96, 7.48], [3.85, 12.05, 8.18], [3.94, 3.3, 8.32], [0.33, 7.64, 8.38], [2.53, 1.57, 9.31], [1.75, 9.35, 9.41], [1.75, 6.02, 9.53], [0.17, 11.0, 10.23], [0.22, 4.33, 10.41], [4.12, 7.92, 12.31], [4.18, 1.18, 12.6], [2.62, 6.2, 13.16], [2.61, 2.86, 13.38], [1.81, 10.65, 13.42], [4.01, 4.59, 14.38], [0.4, 8.92, 14.43], [0.52, 0.13, 14.65], [1.97, 7.25, 15.21], [2.02, 1.86, 15.5], [2.17, 10.26, 17.3], [2.23, 4.88, 17.59], [3.68, 11.99, 18.15], [3.8, 3.2, 18.37], [0.18, 7.53, 18.41], [2.39, 1.47, 19.37], [1.59, 9.26, 19.42], [1.58, 5.93, 19.64], [0.02, 10.94, 20.2], [0.07, 4.2, 20.49], [4.12, 7.92, 22.29], [4.18, 1.18, 22.58], [2.62, 6.2, 23.14], [2.61, 2.86, 23.36], [1.81, 10.65, 23.4], [4.01, 4.59, 24.36], [0.4, 8.92, 24.41], [0.52, 0.13, 24.63], [1.97, 7.25, 25.19], [2.02, 1.86, 25.48], [2.45, 10.23, 27.44], [2.53, 5.03, 27.58], [3.92, 12.03, 28.14], [4.03, 3.24, 28.2], [0.39, 7.6, 28.67], [2.61, 1.55, 29.29], [1.83, 9.33, 29.6], [1.86, 5.93, 29.71], [0.33, 11.11, 30.24], [0.4, 4.13, 30.34], [6.62, 10.37, 7.33], [6.69, 4.96, 7.48], [8.16, 12.05, 8.18], [8.25, 3.3, 8.32], [4.64, 7.64, 8.38], [6.84, 1.57, 9.31], [6.05, 9.35, 9.41], [6.05, 6.02, 9.53], [4.48, 11.0, 10.23], [4.52, 4.33, 10.41], [8.43, 7.92, 12.31], [8.48, 1.18, 12.6], [6.92, 6.2, 13.16], [6.91, 2.86, 13.38], [6.11, 10.65, 13.42], [8.32, 4.59, 14.38], [4.71, 8.92, 14.43], [4.82, 0.13, 14.65], [6.28, 7.25, 15.21], [6.33, 1.86, 15.5], [6.48, 10.26, 17.3], [6.53, 4.88, 17.59], [7.99, 11.99, 18.15], [8.1, 3.2, 18.37], [4.49, 7.53, 18.41], [6.7, 1.47, 19.37], [5.9, 9.26, 19.42], [5.89, 5.93, 19.64], [4.33, 10.94, 20.2], [4.38, 4.2, 20.49], [8.43, 7.92, 22.29], [8.48, 1.18, 22.58], [6.92, 6.2, 23.14], [6.91, 2.86, 23.36], [6.11, 10.65, 23.4], [8.32, 4.59, 24.36], [4.71, 8.92, 24.41], [4.82, 0.13, 24.63], [6.28, 7.25, 25.19], [6.33, 1.86, 25.48], [6.72, 10.23, 27.48], [6.8, 5.01, 27.61], [8.26, 12.02, 28.11], [8.37, 3.25, 28.18], [4.71, 7.6, 28.75], [6.99, 1.55, 29.27], [6.14, 9.36, 29.64], [6.17, 5.89, 29.74], [4.6, 11.14, 30.27], [4.67, 4.08, 30.36], [6.47, 7.6, 48.67], [0.22, 5.58, 48.62], [4.63, 5.57, 48.4], [2.58, 7.58, 48.34], [4.48, 5.58, 45.57], [6.78, 7.59, 45.44], [2.44, 7.59, 45.45], [0.48, 5.56, 45.26], [2.4, 7.56, 42.52], [4.73, 5.58, 42.33], [0.42, 5.58, 42.33], [7.02, 7.63, 42.14], [0.45, 5.54, 39.47], [2.74, 7.6, 39.28], [7.05, 7.6, 39.28], [5.07, 5.61, 39.09], [7.01, 7.62, 36.39], [0.73, 5.59, 36.19], [5.05, 5.58, 36.13], [3.03, 7.6, 35.99], [4.96, 5.61, 33.3], [7.28, 7.6, 32.81], [2.93, 7.6, 33.12], [1.02, 5.6, 33.08], [6.51, 3.56, 48.67], [0.26, 1.53, 48.62], [4.66, 1.53, 48.4], [2.61, 3.54, 48.34], [4.52, 1.54, 45.57], [6.82, 3.55, 45.44], [2.47, 3.55, 45.45], [0.52, 1.52, 45.26], [2.43, 3.52, 42.52], [4.76, 1.54, 42.33], [0.45, 1.54, 42.33], [7.05, 3.59, 42.14], [0.49, 1.5, 39.47], [2.78, 3.56, 39.28], [7.09, 3.56, 39.28], [5.11, 1.57, 39.09], [7.04, 3.57, 36.39], [0.77, 1.54, 36.22], [5.05, 1.54, 36.14], [3.06, 3.57, 36.01], [4.94, 1.55, 33.32], [7.27, 3.52, 33.02], [2.9, 3.54, 33.09], [1.05, 1.52, 33.15], [6.44, 11.65, 48.67], [0.19, 9.62, 48.62], [4.59, 9.61, 48.4], [2.54, 11.63, 48.34], [4.44, 9.62, 45.57], [6.74, 11.63, 45.44], [2.4, 11.63, 45.45], [0.45, 9.6, 45.26], [2.36, 11.6, 42.52], [4.69, 9.62, 42.33], [0.38, 9.62, 42.33], [6.98, 11.67, 42.14], [0.42, 9.58, 39.47], [2.71, 11.64, 39.28], [7.01, 11.64, 39.28], [5.04, 9.65, 39.09], [6.97, 11.66, 36.38], [0.68, 9.63, 36.14], [5.01, 9.63, 36.12], [2.99, 11.62, 35.98], [4.93, 9.61, 33.27], [7.2, 11.69, 32.96], [2.85, 11.66, 33.06], [1.0, 9.58, 32.98]], "relaxed_positions_A": [[2.31, 10.37, 7.33], [2.38, 4.96, 7.48], [3.85, 12.05, 8.18], [3.94, 3.3, 8.32], [0.33, 7.64, 8.38], [2.53, 1.57, 9.31], [1.75, 9.35, 9.41], [1.75, 6.02, 9.53], [0.17, 11.0, 10.23], [0.22, 4.33, 10.41], [4.12, 7.92, 12.31], [4.18, 1.18, 12.6], [2.62, 6.2, 13.16], [2.61, 2.86, 13.38], [1.81, 10.65, 13.42], [4.01, 4.59, 14.38], [0.4, 8.92, 14.43], [0.52, 0.13, 14.65], [1.97, 7.25, 15.21], [2.02, 1.86, 15.5], [2.17, 10.26, 17.3], [2.23, 4.88, 17.59], [3.68, 11.99, 18.15], [3.8, 3.2, 18.37], [0.18, 7.53, 18.41], [2.39, 1.47, 19.37], [1.59, 9.26, 19.42], [1.58, 5.93, 19.64], [0.02, 10.94, 20.2], [0.07, 4.2, 20.49], [4.12, 7.92, 22.29], [4.18, 1.18, 22.58], [2.62, 6.2, 23.14], [2.61, 2.86, 23.36], [1.81, 10.65, 23.4], [4.01, 4.59, 24.36], [0.4, 8.92, 24.41], [0.52, 0.13, 24.63], [1.97, 7.25, 25.19], [2.02, 1.86, 25.48], [2.4, 10.18, 27.43], [2.47, 4.99, 27.59], [3.87, 11.99, 28.12], [3.99, 3.22, 28.21], [0.37, 7.56, 28.7], [2.57, 1.51, 29.27], [1.79, 9.31, 29.64], [1.82, 5.89, 29.75], [0.3, 11.09, 30.26], [0.37, 4.08, 30.37], [6.62, 10.37, 7.33], [6.69, 4.96, 7.48], [8.16, 12.05, 8.18], [8.25, 3.3, 8.32], [4.64, 7.64, 8.38], [6.84, 1.57, 9.31], [6.05, 9.35, 9.41], [6.05, 6.02, 9.53], [4.48, 11.0, 10.23], [4.52, 4.33, 10.41], [8.43, 7.92, 12.31], [8.48, 1.18, 12.6], [6.92, 6.2, 13.16], [6.91, 2.86, 13.38], [6.11, 10.65, 13.42], [8.32, 4.59, 14.38], [4.71, 8.92, 14.43], [4.82, 0.13, 14.65], [6.28, 7.25, 15.21], [6.33, 1.86, 15.5], [6.48, 10.26, 17.3], [6.53, 4.88, 17.59], [7.99, 11.99, 18.15], [8.1, 3.2, 18.37], [4.49, 7.53, 18.41], [6.7, 1.47, 19.37], [5.9, 9.26, 19.42], [5.89, 5.93, 19.64], [4.33, 10.94, 20.2], [4.38, 4.2, 20.49], [8.43, 7.92, 22.29], [8.48, 1.18, 22.58], [6.92, 6.2, 23.14], [6.91, 2.86, 23.36], [6.11, 10.65, 23.4], [8.32, 4.59, 24.36], [4.71, 8.92, 24.41], [4.82, 0.13, 24.63], [6.28, 7.25, 25.19], [6.33, 1.86, 25.48], [6.67, 10.19, 27.51], [6.73, 4.97, 27.65], [8.22, 11.97, 28.11], [8.33, 3.24, 28.19], [4.69, 7.56, 28.73], [6.97, 1.51, 29.27], [6.07, 9.33, 29.68], [6.1, 5.85, 29.8], [4.53, 11.12, 30.28], [4.6, 4.04, 30.4], [6.39, 7.6, 48.56], [0.14, 5.57, 48.51], [4.54, 5.57, 48.28], [2.49, 7.58, 48.23], [4.4, 5.57, 45.46], [6.69, 7.58, 45.33], [2.35, 7.58, 45.34], [0.4, 5.56, 45.15], [2.31, 7.56, 42.41], [4.64, 5.57, 42.22], [0.33, 5.57, 42.22], [6.93, 7.63, 42.03], [0.37, 5.54, 39.35], [2.66, 7.59, 39.16], [6.96, 7.59, 39.16], [4.99, 5.61, 38.97], [6.97, 7.61, 36.29], [0.7, 5.58, 36.14], [5.05, 5.58, 36.11], [3.04, 7.6, 35.95], [4.98, 5.61, 33.26], [7.34, 7.59, 32.85], [2.99, 7.59, 33.21], [1.1, 5.59, 32.99], [6.42, 3.56, 48.56], [0.17, 1.53, 48.51], [4.58, 1.53, 48.28], [2.53, 3.54, 48.23], [4.43, 1.53, 45.46], [6.73, 3.54, 45.33], [2.39, 3.54, 45.34], [0.43, 1.52, 45.15], [2.35, 3.52, 42.41], [4.68, 1.53, 42.22], [0.37, 1.53, 42.22], [6.97, 3.59, 42.03], [0.4, 1.5, 39.35], [2.7, 3.55, 39.16], [7.0, 3.55, 39.16], [5.02, 1.57, 38.97], [7.0, 3.56, 36.3], [0.76, 1.54, 36.17], [5.06, 1.54, 36.11], [3.08, 3.57, 35.97], [4.97, 1.54, 33.3], [7.32, 3.51, 33.07], [2.97, 3.53, 33.18], [1.14, 1.51, 33.08], [6.35, 11.64, 48.56], [0.1, 9.61, 48.51], [4.5, 9.61, 48.28], [2.45, 11.62, 48.23], [4.36, 9.61, 45.46], [6.66, 11.63, 45.33], [2.32, 11.63, 45.34], [0.36, 9.6, 45.15], [2.28, 11.6, 42.41], [4.6, 9.61, 42.22], [0.3, 9.61, 42.22], [6.9, 11.67, 42.03], [0.33, 9.58, 39.35], [2.62, 11.63, 39.16], [6.93, 11.63, 39.16], [4.95, 9.65, 38.97], [6.93, 11.66, 36.3], [0.66, 9.63, 36.1], [5.02, 9.63, 36.1], [3.01, 11.61, 35.94], [4.95, 9.6, 33.24], [7.24, 11.69, 32.99], [2.92, 11.66, 33.16], [1.08, 9.58, 32.86]], "largest_force_eV_per_A": 0.042}, "run_times": ["structure search with the learned potential PET-MAD and D3 (172 atoms): 321 s on 16 vCPUs (AMD EPYC).", "r²SCAN+rVV10 potentials and edges of a bulk crystal in our DFT code, 2 runs (4 to 20 atoms): 7 to 8 s each on 16 vCPUs (AMD EPYC, Intel Xeon).", "HSE06 band edges of a bulk crystal in our DFT code (20 atoms): 35 s on 16 vCPUs (AMD EPYC).", "HSE06 band edges of a bulk crystal in our DFT code (4 atoms): 13 s on 16 vCPUs (AMD EPYC).", "r²SCAN+rVV10 relaxation of a slab in our DFT code, 3 runs (72 to 172 atoms): 66 to 695 s each on 16 vCPUs (AMD EPYC).", "r²SCAN+rVV10 single point of a slab in our DFT code, 3 runs (72 to 172 atoms): 44 to 541 s each on 16 vCPUs (AMD EPYC, Intel Xeon)."]}